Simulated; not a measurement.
{"property": "segregation of a dopant, solute or vacancy to a planar fault", "host": "Ru", "host_structure": "hcp", "fault": "coherent twin boundary on (1 0 -1 2)", "guest": "Si on a site of Ru", "series": ["Guests on sites of Ru at the coherent twin boundary on (1 0 -1 2) in hcp Ru"], "definition": "A segregation energy is that of the cell with the guest at a site, less that with it at the reference, 8.2 Å from the fault's middle. A negative one means that the fault binds the guest. The crystal is mirrored across the boundary.", "method": "r²SCAN, with plane waves and PAW, in a fixed periodic cell of 264 sites, in which the faults lie 17 Å apart and the guest 10.3 Å from its images. The learned potential PET-MAD, which knows no charge, relaxed 15 starts, with the guest or its neighbours pushed off each site. r²SCAN relaxed every atom, from each ideal site, keeping each start's symmetry. The plane waves faded out smoothly about a cutoff of 450 eV, with Gaussian smearing of 0.2 eV, and energies are taken to zero width. It was relaxed on 3×3×1 k-points, and its energy is on 6×6×2. The DFT code's search for lower electronic states ran on each final structure, on the coarser mesh, and included magnetic ones. PBEsol and RPBE repeated the main sites as single points on r²SCAN's structures, at 360 and 360 eV. The structures were scaled by 0.996 for PBEsol and 1.011 for RPBE, which brings the pure host to that functional's own volume. There is no spin–orbit coupling, and no vibration or temperature. Neighbours are listed out to 3.22 Å, or to 1.22 times the nearest one's distance if that is more.", "known_errors": "These segregation energies haven't been checked against measurements. Wider or longer cells, or denser k-meshes, moved the energies of ten substitutional solutes in nonmagnetic elemental metals by 0.005 eV (5%) on average, and at most by 0.02. Larger cells weren't tried in compounds. A search with three times the starts and no symmetry changed one of 13 cases drawn at random, none of them an interstitial, by over 0.01 eV. That was Ni in TiN, by 0.06, which can leave its site in several directions. A metal's expansion is an estimate, corrected by the finer mesh's stress and a guessed stiffness, and can differ by 0.05 Å from its relaxed structure's.", "doubts": ["Some of these results are doubtful; see the notes after them."], "segregation_energy_on_the_tighter_site_in_the_fault's_middle_plane_eV": {"r2SCAN": -1.063, "PBEsol": -1.064, "RPBE": -0.99}, "agreement": "The methods agree on the sign. They span 0.074, or 7% of their mean size.", "sites": [{"height_ang": 0.0, "segregation_energy_eV": {"r2SCAN": -1.063, "PBEsol": -1.064, "RPBE": -0.99}, "r2SCAN": {"without_the_guest": {"neighbours_ang": "4 Ru at 2.530, 1 Ru at 2.589, 4 Ru at 2.641, 2 Ru at 2.704", "bader_charge_e": -0.01}, "neighbours_ang": "4 Ru at 2.500, 4 Ru at 2.571, 1 Ru at 2.639, 2 Ru at 2.789", "move_off_the_site_ang": 0.07, "bader_charge_e": 0.5, "segregation_on_the_coarser_mesh_eV": -1.065}}, {"height_ang": 0.0, "segregation_energy_eV": {"r2SCAN": 0.273, "PBEsol": 0.23, "RPBE": 0.231}, "r2SCAN": {"without_the_guest": {"neighbours_ang": "1 Ru at 2.589, 4 Ru at 2.669, 2 Ru at 2.704, 4 Ru at 2.928, 2 Ru at 2.934", "bader_charge_e": 0.01}, "neighbours_ang": "1 Ru at 2.580, 2 Ru at 2.635, 4 Ru at 2.641, 2 Ru at 2.969, 4 Ru at 3.016", "move_off_the_site_ang": 0.1, "bader_charge_e": 0.34, "segregation_on_the_coarser_mesh_eV": 0.271}}, {"height_ang": -1.31, "segregation_energy_eV": {"r2SCAN": -0.184}, "r2SCAN": {"without_the_guest": {"neighbours_ang": "1 Ru at 2.619, 2 Ru at 2.641, 2 Ru at 2.647, 2 Ru at 2.669, 2 Ru at 2.704, 2 Ru at 2.715, 1 Ru at 2.802", "bader_charge_e": -0.01}, "neighbours_ang": "2 Ru at 2.565, 1 Ru at 2.629, 2 Ru at 2.634, 2 Ru at 2.642, 2 Ru at 2.739, 2 Ru at 2.759, 1 Ru at 2.960", "move_off_the_site_ang": 0.11, "bader_charge_e": 0.36, "segregation_on_the_coarser_mesh_eV": -0.2}}, {"height_ang": -7.66, "segregation_energy_eV": {"r2SCAN": 0.034}, "r2SCAN": {"without_the_guest": {"neighbours_ang": "3 Ru at 2.635, 2 Ru at 2.644, 1 Ru at 2.652, 4 Ru at 2.704, 2 Ru at 2.709", "bader_charge_e": 0.0}, "neighbours_ang": "3 Ru at 2.632, 2 Ru at 2.644, 1 Ru at 2.651, 4 Ru at 2.709, 2 Ru at 2.714", "move_off_the_site_ang": 0.0, "bader_charge_e": 0.34, "segregation_on_the_coarser_mesh_eV": 0.023}}, {"height_ang": -8.18, "role": "the reference", "stands_at_eV": 0.0, "r2SCAN": {"without_the_guest": {"neighbours_ang": "4 Ru at 2.637, 2 Ru at 2.654, 2 Ru at 2.697, 2 Ru at 2.704, 2 Ru at 2.709", "bader_charge_e": 0.0}, "neighbours_ang": "3 Ru at 2.634, 1 Ru at 2.637, 2 Ru at 2.656, 2 Ru at 2.701, 4 Ru at 2.714", "move_off_the_site_ang": 0.0, "bader_charge_e": 0.34}}], "relaxation_volume_at_the_reference_from_the_cell's_pressure_r2SCAN_ang3": -1.0, "clean_fault_r2SCAN": {"energy_mJ_per_m2": 981, "expansion_along_the_normal_ang": 0.09, "volume_for_each_site_ang3": 13.57}, "perfect_crystal_r2SCAN": {"space_group": "P6_3/mmc (194)", "unstrained_cell_to_which_the_indices_refer": {"a_ang": 2.704, "b_ang": 2.704, "c_ang": 4.263, "alpha": 90.0, "beta": 90.0, "gamma": 120.0}, "bulk_modulus_at_fixed_shape_and_sites_GPa": 338}, "structures_r2SCAN": {"about": "The atoms are those nearest the guest, in Å from it, with z along the fault's normal.", "cell_ang": [[8.113, -6.333, 0.0], [8.113, 6.333, 0.0], [0.0, 0.0, 34.85]], "at_a_height_of_0.0_ang": ["Si 0.000 0.000 0.000", "Ru -1.332 -0.938 -1.896", "Ru -1.332 -0.938 1.896", "Ru 1.332 -0.938 -1.896", "Ru 1.332 -0.938 1.896", "Ru -1.342 1.757 -1.313", "Ru -1.342 1.757 1.313", "Ru 1.342 1.757 -1.313", "Ru 1.342 1.757 1.313", "Ru 0.000 -2.639 0.000", "Ru 2.788 -0.070 0.000", "Ru -2.788 -0.070 0.000", "Ru 0.000 0.798 -3.428", "Ru 0.000 0.798 3.428", "Ru 0.000 3.671 0.000", "Ru 2.693 -2.659 0.000", "Ru -2.693 -2.659 0.000", "Ru 0.000 -2.936 -2.885", "Ru 0.000 -2.936 2.885", "Ru -2.700 0.800 -3.437", "Ru -2.700 0.800 3.437", "Ru 2.700 0.800 -3.437", "Ru 2.700 0.800 3.437", "Ru 0.000 3.382 -2.908", "Ru 0.000 3.382 2.908", "Ru -2.702 3.665 0.000", "Ru 2.702 3.665 0.000", "Ru 4.066 -0.966 -1.961", "Ru 4.066 -0.966 1.961", "Ru -4.066 -0.966 -1.961"], "at_the_reference": ["Si 0.000 0.000 0.000", "Ru 0.000 2.579 0.527", "Ru -1.344 0.864 2.096", "Ru 1.344 0.864 2.096", "Ru 0.000 -0.292 -2.620", "Ru 1.345 -2.020 -1.080", "Ru -1.345 -2.020 -1.080", "Ru 1.343 -1.750 1.559", "Ru -1.343 -1.750 1.559", "Ru 2.713 0.008 -0.012", "Ru -2.713 0.008 -0.012", "Ru -1.367 1.727 -1.587", "Ru 1.367 1.727 -1.587", "Ru 0.000 -0.873 3.645", "Ru -2.707 2.586 0.516", "Ru 2.707 2.586 0.516", "Ru 2.707 -0.282 -2.629", "Ru -2.707 -0.282 -2.629", "Ru 0.000 -3.754 0.517", "Ru 0.000 2.857 3.137", "Ru 0.000 -2.862 -3.153", "Ru 2.704 -0.869 3.643", "Ru -2.704 -0.869 3.643", "Ru -1.351 4.315 -1.068", "Ru 1.351 4.315 -1.068", "Ru -4.058 0.855 2.096", "Ru 4.058 0.855 2.096", "Ru 2.704 -3.747 0.515", "Ru -2.704 -3.747 0.515", "Ru 4.055 -2.022 -1.070"]}, "notes_on_the_results": {"doubts": ["The two farthest sites differ by 0.034 eV, or 3% of the largest energy near the fault, so the reference is that uncertain."]}, "run_times": ["r²SCAN relaxation of the perfect crystal, in the DFT code (2 atoms): 19 s on 8 vCPUs (AMD EPYC).", "a search of a boundary's structures on the learned potential PET-MAD (44 atoms): 78 s on 16 vCPUs (AMD EPYC).", "r²SCAN relaxation of a fault, with single points of it and of the perfect crystal, in the DFT code (44 atoms): 1,285 s on 16 vCPUs (AMD EPYC).", "a search of a guest's sites and forms on the learned potential PET-MAD (264 atoms): 65 s on 16 vCPUs (Intel Xeon).", "r²SCAN runs of the wide cell without a guest, in the DFT code, 2 runs (264 atoms): 518 to 813 s each on 16 vCPUs (AMD EPYC, Intel Xeon).", "r²SCAN relaxation and single point of a guest at one site, in the DFT code, 5 runs (264 atoms): 173 to 197 s each on one H200.", "PBEsol search for the perfect crystal's volume, in the DFT code (2 atoms): 7 s on 8 vCPUs (AMD EPYC).", "PBEsol single points on r²SCAN's structures, in the DFT code, 3 runs (264 atoms): 1,600 to 3,965 s each on 32 vCPUs (AMD EPYC, Intel Xeon).", "RPBE search for the perfect crystal's volume, in the DFT code (2 atoms): 9 s on 8 vCPUs (AMD EPYC).", "RPBE single points on r²SCAN's structures, in the DFT code, 3 runs (264 atoms): 1,914 to 2,463 s each on 32 vCPUs (AMD EPYC, Intel Xeon)."]}